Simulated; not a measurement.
{"formula": "NaCe2(PO4)3", "space_group": "Cc", "property": "orbital make-up of the electronic states", "method": {"name": "r²SCAN, with Löwdin's projections of the states", "program": "our DFT code", "known_error": "In our tests on 61 crystals, our DFT code and VASP agreed within 0.05 eV on a centre and 1 point on a share nine times in ten, but another choice of orbitals often changes a share by 10 to 60% of itself, and typically moves a centre by 0.1 eV, or by 0.3 for an early metal's d and 0.7 for a metal's p."}, "notes": ["Our DFT code projects the states on free atoms' orbitals, made orthogonal by Löwdin's method, and our own script averages over energy, so counts and shares are approximate.", "A shell's centre is the mean energy of the middle 80% of its filled states, over all its element's atoms, and its marks are the means around their 10% and 90% points. Its count includes its share of the bonds, so a formally empty shell has one too.", "What a shell has below the lowest energy that is counted, as in the 2s bands of N, O and F, is left out, so its count can be short.", "Energies are from the valence-band top, and states are counted down to −12 eV. A shell may have gaps between its marks, so its centre is a mean and needn't be a level. Weight in a distant band can pull a mark far out, and the centre too.", "The shares of the highest filled and the lowest empty state are means over any states that are degenerate with them. Those within 0.3 eV can differ, since a flatter band nearby can outweigh that state.", "The rest of the states lies in shells that aren't named, such as most elements' outer s, or in no orbital, as between the atoms. Most metals' empty p shells aren't projected on, so their neighbours' counts and shares take in part of that weight.", "The d shell of Ce is wide enough to take in part of the neighbours' states, so its weight in the filled states can be too high.", "These states are calculated without spin–orbit coupling, which would split Ce 4f.", "The remaining notes are on the crystal's structure and ground state.", "The gap in r²SCAN is typically 20 to 30% too narrow, by our tests."], "values": {"filled_shells": {"Ce 5d": {"electrons_per_atom": 1.3, "centre_eV": -3.71, "lower_mark_eV": -6.4, "upper_mark_eV": -1.2}, "Ce 4f": {"electrons_per_atom": 0.8, "centre_eV": -1.62, "lower_mark_eV": -4.3, "upper_mark_eV": -0.4}, "P 3p": {"electrons_per_atom": 1.0, "centre_eV": -4.88, "lower_mark_eV": -5.6, "upper_mark_eV": -3.0}, "O 2p": {"electrons_per_atom": 4.9, "centre_eV": -2.59, "lower_mark_eV": -5.7, "upper_mark_eV": -0.5}}, "shares_within_0.3_eV_of_the_valence_band_top_percent": {"O 2p": 94, "Ce 4f": 4, "Ce 5d": 1, "the rest": 1}, "shares_within_0.3_eV_of_the_conduction_band_bottom_percent": {"Ce 4f": 95, "O 2p": 4, "the rest": 1}, "shares_of_the_highest_filled_state_percent": {"O 2p": 94, "Ce 4f": 4, "Ce 5d": 1, "the rest": 1}, "shares_of_the_lowest_empty_state_percent": {"Ce 4f": 97, "O 2p": 2, "the rest": 1}}, "structure": {"cell": {"a": 17.28, "b": 6.702, "c": 8.036, "beta": 101.2}, "sites": [["Na", "4a", -0.0038, 0.11, -0.0114], ["Ce", "4a", 0.1109, 0.4011, 0.6588], ["Ce", "4a", 0.3058, 0.091, 0.5831], ["P", "4a", 0.1466, 0.09, 0.3113], ["P", "4a", 0.2677, 0.4139, 0.9355], ["P", "4a", 0.4603, 0.0998, 0.8567], ["O", "4a", 0.027, 0.4436, 0.8685], ["O", "4a", 0.0931, 0.0932, 0.7827], ["O", "4a", 0.1091, 0.2588, 0.1954], ["O", "4a", 0.1592, 0.1492, 0.5013], ["O", "4a", 0.1807, 0.4561, 0.9493], ["O", "4a", 0.2319, 0.0464, 0.2932], ["O", "4a", 0.2554, 0.3494, 0.7463], ["O", "4a", 0.3024, 0.2453, 0.0534], ["O", "4a", 0.3183, 0.3985, 0.4632], ["O", "4a", 0.3822, 0.0057, 0.3696], ["O", "4a", 0.4395, 0.1994, 0.682], ["O", "4a", 0.4905, 0.2442, 0.003]], "relaxed_in": "r²SCAN", "starting_structure": "a guess, made by putting other elements into another crystal's structure, and relaxing or resizing it with learned potentials"}, "ground_state": {"method": "r²SCAN", "program": "our DFT code", "energy_above_hull_meV_per_atom": 0, "magnetic_order": "none"}, "run_times": {"this_property": ["Our DFT code, r²SCAN single point with density of states (36 atoms, 4×4×4 k-mesh, 567-point k-mesh for the density of states): 1.9 min on 16 vCPUs (AMD EPYC)."]}}